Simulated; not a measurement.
{"series": "Reactions of AlH2(CH3) in the gas: exchange at Al–CH3", "what_changes": "the other molecule", "about": "These values are gathered from the members' own records, and the series may have further members that aren't given here. A pair of members is compared in the methods that have both. The methods disagree on it if two put it in opposite orders, each by more than any stated margin, and it's otherwise too close to tell if one is within that margin. Signs are counted likewise. A percentage is null where the mean size is within the margin. Agreement between methods doesn't show that they're right.", "quantities": [{"quantity": "the reaction's enthalpy at 298 K, in kJ/mol", "methods_and_checks": ["Single points in def2-TZVPD in PySCF, on ωB97X-D3(BJ) structures (or in a few cases ωB97X-V's) that the learned potential OrbMol-v2 proposed, with harmonic thermal terms. Each is one reaction of free molecules in the gas, which was listed by rule, and the pair may react faster in another way. Against measurements on small molecules, ωB97M-V missed three of our five marks. Its reaction enthalpies are off by 7 kJ/mol on average (8%) in 27 cases with no transition metal, which passed, and by 20 (24%) in 14 with one, which missed. Its 16 rates of abstraction are off threefold on average, which passed. Its 12 other rates are off twentyfold, and their changes between like cases by 106%, which missed. The worst are its only two of transition metals: Ti(NMe2)4 with NH3 is ten million times too slow, for no known reason, and Fe(CO)4 with H2, which changes spin, 20,000 times too fast. Its 20 activation energies are off by 7 kJ/mol (42%), which missed. In that order CCSD(T), which lacks that Ti case, is off by 6%, 16%, elevenfold, eightfold and 21%. Four more cases have no calculated rate. Nearly all the rates are of silanes and germanes, and none is of Mo, W, Ru, Rh or Ir, nor of an exchange between centres, a silylation, an addition to an oxo or a transfer of O."], "members": [{"member": "AlH2(CH3) + BH3 → AlH3 + BH2CH3", "note": "Its own record has doubts.", "ωB97M-V": -11.7, "PW6B95-D3(BJ)": -12.8, "PBE0-D3(BJ)": -14.1, "r²SCAN-D4": -12.6}, {"member": "AlH2(CH3) + H2 → AlH3 + CH4", "ωB97M-V": -13.0, "PW6B95-D3(BJ)": -14.3, "PBE0-D3(BJ)": -13.3, "r²SCAN-D4": -9.4}, {"member": "AlH2(CH3) + SiH4 → AlH3 + SiH3CH3", "ωB97M-V": 3.7, "PW6B95-D3(BJ)": 4.3, "PBE0-D3(BJ)": 3.5, "r²SCAN-D4": 5.5}], "agreement": {"margin": 4.0, "all methods": {"on_each_member's_sign": {"agree": 2, "disagree": 0, "too_close_to_tell": 1}, "on_each_pair's_order": {"agree": 2, "disagree": 0, "too_close_to_tell": 1}}, "PW6B95-D3(BJ) against ωB97M-V": {"on_each_member's_sign": {"agree": 2, "disagree": 0, "too_close_to_tell": 1}, "on_each_pair's_order": {"agree": 2, "disagree": 0, "too_close_to_tell": 1}, "mean_difference": -0.6, "mean_absolute_difference_as_percent_of_the_mean_size": 10.6, "mean_absolute_difference_in_changes_between_members_as_percent_of_their_mean_size": 11.4}, "PBE0-D3(BJ) against ωB97M-V": {"on_each_member's_sign": {"agree": 2, "disagree": 0, "too_close_to_tell": 1}, "on_each_pair's_order": {"agree": 2, "disagree": 0, "too_close_to_tell": 1}, "mean_difference": -0.967, "mean_absolute_difference_as_percent_of_the_mean_size": 10.2, "mean_absolute_difference_in_changes_between_members_as_percent_of_their_mean_size": 13.2}, "r²SCAN-D4 against ωB97M-V": {"on_each_member's_sign": {"agree": 2, "disagree": 0, "too_close_to_tell": 1}, "on_each_pair's_order": {"agree": 2, "disagree": 0, "too_close_to_tell": 1}, "mean_difference": 1.5, "mean_absolute_difference_as_percent_of_the_mean_size": 22.2, "mean_absolute_difference_in_changes_between_members_as_percent_of_their_mean_size": 26.9}}}, {"quantity": "the enthalpy of the fastest path's highest saddle over the free reactants at 298 K, in kJ/mol", "methods_and_checks": ["Single points in def2-TZVPD in PySCF, on ωB97X-D3(BJ) structures (or in a few cases ωB97X-V's) that the learned potential OrbMol-v2 proposed, with harmonic thermal terms. Each is one reaction of free molecules in the gas, which was listed by rule, and the pair may react faster in another way. Against measurements on small molecules, ωB97M-V missed three of our five marks. Its reaction enthalpies are off by 7 kJ/mol on average (8%) in 27 cases with no transition metal, which passed, and by 20 (24%) in 14 with one, which missed. Its 16 rates of abstraction are off threefold on average, which passed. Its 12 other rates are off twentyfold, and their changes between like cases by 106%, which missed. The worst are its only two of transition metals: Ti(NMe2)4 with NH3 is ten million times too slow, for no known reason, and Fe(CO)4 with H2, which changes spin, 20,000 times too fast. Its 20 activation energies are off by 7 kJ/mol (42%), which missed. In that order CCSD(T), which lacks that Ti case, is off by 6%, 16%, elevenfold, eightfold and 21%. Four more cases have no calculated rate. Nearly all the rates are of silanes and germanes, and none is of Mo, W, Ru, Rh or Ir, nor of an exchange between centres, a silylation, an addition to an oxo or a transfer of O."], "members": [{"member": "AlH2(CH3) + H2 → AlH3 + CH4", "ωB97M-V": 110.4, "PW6B95-D3(BJ)": 104.2, "PBE0-D3(BJ)": 91.1, "r²SCAN-D4": 87.8}, {"member": "AlH2(CH3) + SiH4 → AlH3 + SiH3CH3", "ωB97M-V": 91.1, "PW6B95-D3(BJ)": 80.6, "PBE0-D3(BJ)": 75.1, "r²SCAN-D4": 75.2}], "agreement": {"margin": 4.0, "all methods": {"on_each_member's_sign": {"agree": 2, "disagree": 0}, "on_each_pair's_order": {"agree": 1, "disagree": 0}}, "PW6B95-D3(BJ) against ωB97M-V": {"on_each_member's_sign": {"agree": 2, "disagree": 0}, "on_each_pair's_order": {"agree": 1, "disagree": 0}, "mean_difference": -8.35, "mean_absolute_difference_as_percent_of_the_mean_size": 8.3, "mean_absolute_difference_in_changes_between_members_as_percent_of_their_mean_size": 22.3}, "PBE0-D3(BJ) against ωB97M-V": {"on_each_member's_sign": {"agree": 2, "disagree": 0}, "on_each_pair's_order": {"agree": 1, "disagree": 0}, "mean_difference": -17.7, "mean_absolute_difference_as_percent_of_the_mean_size": 17.5, "mean_absolute_difference_in_changes_between_members_as_percent_of_their_mean_size": 17.1}, "r²SCAN-D4 against ωB97M-V": {"on_each_member's_sign": {"agree": 2, "disagree": 0}, "on_each_pair's_order": {"agree": 1, "disagree": 0}, "mean_difference": -19.2, "mean_absolute_difference_as_percent_of_the_mean_size": 19.1, "mean_absolute_difference_in_changes_between_members_as_percent_of_their_mean_size": 34.7}}}]}